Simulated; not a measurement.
{"material": "P6₃mc PbI₂(0001) [4H polytype] on P4₂/mnm MnO₂(101)", "family": "junctions of semiconductors and insulators", "design": {"substrate": "MnO2", "film": "PbI2", "fit": 1}, "method": "One abrupt interface between two stoichiometric slabs in vacuum, at 0 K, with the film strained to the substrate. Indices are on the axes of each space group's standard setting. Each crystal was relaxed beforehand in r²SCAN+rVV10 in VASP. The learned potential PET-MAD ranked its faces and endings, and with D3 chose the arrangement, and but for magnetic metals and some other magnets set the film's thinning and inner displacements and each slab's far face, which DFT holds as they are. r²SCAN+rVV10 in our DFT code (PAW, 480 eV, dipole correction) relaxed up to 6 Å on each side of the interface, and the same atoms of each slab alone, for up to three pairs of endings. The values are those of the pair with the highest work of separation less the cost of its two cuts, which is the potential's less what the bare slabs gain in DFT. Band edges are those of the unstrained bulk crystals in HSE06, plus any spin–orbit shift, lined up by the atoms' potentials in each slab's middle, and followed to the interface along any field there. The spin–orbit shifts of PbI₂ are HSE06's own, on that build. They're how far the whole zone's edges move, against the mean potential, when the coupling is turned on.", "check_against_measurements": {"summary": "The valence offsets were compared with published measurements on 103 pairs, whatever face was measured, and the conduction offsets on 40, many of them derived from measured gaps. They were 0.91 and 0.93 eV off (root mean square). Half of the valence offsets were within 0.38 eV, but 19 missed by over 1 eV, and the worst by 3.9 eV. Sorted afterwards, those with a face that is said to be made neutral by a partly filled plane, or with a warning of a field, did no better than predicting no change, and those with a gap of over 6 eV were about 1.2 eV off. The work and the dipole are unchecked. About a fifth of the library was added after this comparison: most of its magnets, ordered alloys and semimetals, every crystal of over 24 atoms, and those with Pr, Nd or a noble gas.", "properties": {"valence offset": {"bar": "missed, with a mean error in a change of 0.92 eV, against a bar of 0.35 and 1.76 for predicting no change", "least_change_taken_as_resolved": "0.95 eV"}, "conduction offset": {"bar": "missed, with a mean error in a change of 0.70 eV, against a bar of 0.35 and 1.42 for predicting no change", "least_change_taken_as_resolved": "0.95 eV"}}}, "warnings": ["HSE06 can miss a magnet's gap by over 1 eV. It makes those of iron(III)'s and chromium(III)'s oxides too wide, and those of manganese(II)'s compounds too narrow.", "Nothing tests how far the two crystals would react in time, or whether this interface could be grown. Other faces, endings or oxygen contents can give very different values."], "caution": "Some of these results are doubtful; see the notes after them.", "substrate": {"formula": "MnO2", "space_group": "P4_2/mnm", "lattice_lengths_A": [4.381, 4.381, 2.862], "face": "(101)", "cells_in_the_ending": 1, "outer_planes_before_relaxing": "O₂, Mn₂ at 0.7 Å, O₂ at 1.5 Å, O₂ at 2.4 Å", "on_the_relaxed_bare_face": "each element's outermost atom lies at a depth of 0.0 Å for O and 0.8 Å for Mn", "space_group_note": "The group is that without the spins. The cell was relaxed in a magnetic order of lower symmetry.", "hse06_gap_eV": 1.77, "r2scan_rvv10_gap_without_spin_orbit_coupling_eV": 0.38, "spin_orbit_coupling_included": false, "bare_ionisation_energy_eV": 7.89, "bare_electron_affinity_eV": 6.12}, "film": {"formula": "PbI2", "space_group": "P6_3mc", "lattice_lengths_A": [4.57, 4.57, 14.122], "face": "(0001)", "cells_in_the_ending": 1, "outer_planes_before_relaxing": "I, Pb at 1.9 Å", "on_the_relaxed_bare_face": "each element's outermost atom lies at a depth of 0.0 Å for I and 1.9 Å for Pb", "note": "The lattice lengths are the unstrained crystal's, and the bare levels the strained film's.", "hse06_gap_eV": 2.05, "r2scan_rvv10_gap_without_spin_orbit_coupling_eV": 2.59, "spin_orbit_coupling_included": true, "bare_ionisation_energy_eV": 6.43, "bare_electron_affinity_eV": 4.38}, "fit": "4 cells of PbI₂(0001) on 3 of MnO₂(101), with [11-20] along [010], in 68.8 Å² and 210 atoms; the film is strained by −0.8% and −4.1% in the plane and +2.6% along its normal", "values": {"valence_offset_eV": 1.19, "conduction_offset_eV": 1.46, "work_of_separation_J_per_m2": 0.24, "shortest_distance_across_A": 3.32, "interface_dipole_eV": -0.27, "alignment": "staggered (type II), with the lower conduction edge in MnO₂ and the higher valence edge in PbI₂"}, "standard_errors": {}, "definitions": {"valence_offset_eV": "The film's valence edge less the substrate's.", "conduction_offset_eV": "The film's conduction edge less the substrate's.", "work_of_separation_J_per_m2": "The energy to part the interface into two relaxed slabs, with the film still strained.", "shortest_distance_across_A": "The shortest distance between an atom of the substrate and one of the film.", "interface_dipole_eV": "How far joining raises the film's levels against the substrate's, from where a common vacuum level puts them."}, "search": ["the learned potential PET-MAD, with D3's dispersion, relaxed 32 placings, and has a work of separation of 0.22 J/m² for this one", "MnO₂ ends, before relaxing and in one cell of its face, in O₂, Mn₂ at 0.7 Å, O₂ at 1.5 Å, O₂ at 2.4 Å", "PbI₂ ends, before relaxing and in one cell of its face, in I, Pb at 1.9 Å", "this PbI₂ is the 4H polytype, with four planes of anions to a repeat", "the potential has no spin, and was given Ge in place of Mn"], "other_endings": [], "bonding": "shortest distance across 3.32 Å (I–O, the film's atom first); contacts within 1.17 times their covalent radii and 0.7 Å of both atoms' shortest: none", "magnetism": ["bulk MnO₂ is antiferromagnetic, with 2.7 µB on Mn, which came lowest from 7 collinear starts in VASP's r²SCAN before it was relaxed, by 5 meV for each magnetic atom; longer and non-collinear orders weren't tried, and the real crystal's may differ", "in our DFT code's spheres, which differ from VASP's, its magnetic atoms nearest the interface have 2.2 µB on Mn, against 2.2 µB on Mn at the bare face; inside the slab they have 2.4 µB on Mn", "MnO₂'s cells are counted as magnetic ones, and its slab's moments needn't cancel", "with spins started as in the bulk, the joined cell has 0.0 µB, and its parts 0.0"], "moments_of_the_structures_atoms_bohr_magnetons": [-0.03, 0.03, 2.21, -2.21, -0.1, 0.1, -0.01, 0.01, 2.4, -2.39, -0.03, 0.03, -0.06, 0.06, 2.39, -2.39, -0.05, 0.05, -0.05, 0.04, 2.4, -2.4, -0.05, 0.05, -0.05, 0.05, 2.4, -2.4, -0.05, 0.05, -0.05, 0.05, 2.39, -2.39, -0.05, 0.05, -0.05, 0.05, 2.39, -2.39, -0.05, 0.05, -0.04, 0.04, 2.36, -2.36, -0.02, 0.02, -0.06, 0.06, 2.24, -2.24, -0.03, 0.03, -0.03, 0.03, 2.21, -2.21, -0.1, 0.1, -0.01, 0.01, 2.4, -2.39, -0.03, 0.03, -0.06, 0.06, 2.39, -2.39, -0.05, 0.05, -0.04, 0.04, 2.4, -2.4, -0.05, 0.05, -0.05, 0.05, 2.4, -2.4, -0.05, 0.05, -0.05, 0.05, 2.39, -2.39, -0.04, 0.05, -0.05, 0.05, 2.39, -2.39, -0.05, 0.05, -0.04, 0.04, 2.36, -2.36, -0.02, 0.02, -0.06, 0.06, 2.23, -2.24, -0.03, 0.03, -0.03, 0.03, 2.21, -2.21, -0.1, 0.1, -0.01, 0.01, 2.4, -2.39, -0.03, 0.03, -0.06, 0.06, 2.39, -2.39, -0.05, 0.05, -0.05, 0.04, 2.4, -2.4, -0.05, 0.05, -0.05, 0.05, 2.4, -2.4, -0.05, 0.05, -0.05, 0.05, 2.39, -2.39, -0.05, 0.04, -0.05, 0.05, 2.39, -2.39, -0.05, 0.05, -0.04, 0.04, 2.36, -2.36, -0.02, 0.02, -0.06, 0.06, 2.24, -2.23, -0.03, 0.03, -0.0, -0.0, 0.0, -0.0, 0.0, 0.0, -0.0, -0.0, 0.0, 0.0, 0.0, 0.0, 0.0, -0.0, 0.0, -0.0, 0.0, 0.0, -0.0, 0.0, -0.0, -0.0, -0.0, 0.0, 0.0, -0.0, 0.0, -0.0, 0.0, 0.0, 0.0, 0.0, -0.0, -0.0, -0.0, -0.0, 0.0, -0.0, 0.0, -0.0, 0.0, 0.0, 0.0, 0.0, 0.0, 0.0, 0.0, -0.0], "structure": {"cell_A": [[4.381, 0.0, 0.0], [0.0, 15.699, 0.0], [0.0, 0.0, 64.0]], "symbols": "O O Mn Mn O O O O Mn Mn O O O O Mn Mn O O O O Mn Mn O O O O Mn Mn O O O O Mn Mn O O O O Mn Mn O O O O Mn Mn O O O O Mn Mn O O O O Mn Mn O O O O Mn Mn O O O O Mn Mn O O O O Mn Mn O O O O Mn Mn O O O O Mn Mn O O O O Mn Mn O O O O Mn Mn O O O O Mn Mn O O O O Mn Mn O O O O Mn Mn O O O O Mn Mn O O O O Mn Mn O O O O Mn Mn O O O O Mn Mn O O O O Mn Mn O O O O Mn Mn O O O O Mn Mn O O I Pb I I Pb I I Pb I I Pb I I Pb I I Pb I I Pb I I Pb I I Pb I I Pb I I Pb I I Pb I I Pb I I Pb I I Pb I I Pb I", "substrate_atoms": 162, "positions_from_the_learned_potential_A": [[2.94, 0.72, 7.24], [3.63, 3.34, 7.24], [4.07, 1.87, 8.09], [2.5, 4.49, 8.1], [1.39, 3.19, 8.77], [0.8, 0.57, 8.77], [3.08, 4.58, 9.82], [3.49, 1.97, 9.81], [0.04, 0.49, 10.5], [2.15, 3.1, 10.5], [1.32, 1.61, 11.25], [0.87, 4.23, 11.25], [3.04, 3.03, 12.17], [3.53, 0.42, 12.17], [0.0, 4.16, 12.92], [2.19, 1.54, 12.92], [1.33, 0.04, 13.65], [0.86, 2.66, 13.65], [3.05, 1.48, 14.59], [3.52, 4.1, 14.59], [0.0, 2.6, 15.31], [2.19, 5.21, 15.31], [1.33, 3.71, 16.04], [0.86, 1.1, 16.04], [3.05, 5.15, 16.98], [3.52, 2.53, 16.98], [0.0, 1.03, 17.71], [2.19, 3.65, 17.71], [1.33, 2.15, 18.44], [0.86, 4.76, 18.44], [3.05, 3.58, 19.38], [3.52, 0.96, 19.38], [0.0, 4.7, 20.11], [2.19, 2.08, 20.11], [1.33, 0.58, 20.84], [0.86, 3.2, 20.84], [3.05, 2.02, 21.77], [3.52, 4.63, 21.77], [0.0, 3.13, 22.5], [2.19, 0.52, 22.5], [1.35, 4.26, 23.25], [0.85, 1.64, 23.25], [3.05, 0.45, 24.18], [3.52, 3.07, 24.18], [4.34, 1.58, 24.92], [2.23, 4.19, 24.92], [1.31, 2.7, 25.61], [0.88, 0.09, 25.6], [3.02, 4.1, 26.66], [3.56, 1.49, 26.66], [0.26, 0.09, 27.31], [1.93, 2.71, 27.31], [1.4, 1.25, 28.17], [0.8, 3.86, 28.17], [2.94, 5.96, 7.24], [3.63, 8.58, 7.24], [4.07, 7.11, 8.09], [2.5, 9.72, 8.1], [1.39, 8.42, 8.77], [0.8, 5.8, 8.77], [3.08, 9.82, 9.82], [3.49, 7.2, 9.81], [0.04, 5.72, 10.5], [2.15, 8.34, 10.5], [1.32, 6.85, 11.25], [0.87, 9.46, 11.25], [3.04, 8.27, 12.17], [3.53, 5.65, 12.17], [0.0, 9.39, 12.92], [2.19, 6.78, 12.92], [1.33, 5.28, 13.65], [0.86, 7.89, 13.65], [3.05, 6.71, 14.59], [3.52, 9.33, 14.59], [-0.0, 7.83, 15.31], [2.19, 10.45, 15.31], [1.33, 8.95, 16.04], [0.86, 6.33, 16.04], [3.05, 10.38, 16.98], [3.52, 7.76, 16.98], [0.0, 6.26, 17.71], [2.19, 8.88, 17.71], [1.33, 7.38, 18.44], [0.86, 10.0, 18.44], [3.05, 8.81, 19.38], [3.52, 6.2, 19.38], [-0.0, 9.93, 20.11], [2.19, 7.31, 20.11], [1.33, 5.81, 20.84], [0.86, 8.43, 20.84], [3.05, 7.25, 21.77], [3.52, 9.86, 21.77], [-0.0, 8.36, 22.5], [2.19, 5.75, 22.5], [1.34, 9.49, 23.25], [0.84, 6.87, 23.25], [3.05, 5.68, 24.18], [3.52, 8.3, 24.18], [4.34, 6.81, 24.92], [2.23, 9.43, 24.92], [1.31, 7.94, 25.6], [0.88, 5.32, 25.6], [3.01, 9.34, 26.66], [3.56, 6.72, 26.66], [0.26, 5.31, 27.3], [1.92, 7.94, 27.31], [1.4, 6.48, 28.16], [0.78, 9.1, 28.17], [2.94, 11.19, 7.24], [3.63, 13.81, 7.24], [4.07, 12.34, 8.09], [2.5, 14.96, 8.1], [1.39, 13.65, 8.77], [0.8, 11.04, 8.77], [3.08, 15.05, 9.82], [3.49, 12.43, 9.81], [0.04, 10.95, 10.5], [2.15, 13.57, 10.5], [1.32, 12.08, 11.25], [0.87, 14.7, 11.25], [3.04, 13.5, 12.17], [3.53, 10.89, 12.17], [-0.0, 14.63, 12.92], [2.19, 12.01, 12.92], [1.33, 10.51, 13.65], [0.86, 13.13, 13.65], [3.05, 11.95, 14.59], [3.52, 14.56, 14.59], [-0.0, 13.06, 15.31], [2.19, 15.68, 15.31], [1.33, 14.18, 16.04], [0.86, 11.56, 16.04], [3.05, 15.61, 16.98], [3.52, 13.0, 16.98], [-0.0, 11.5, 17.71], [2.19, 14.11, 17.71], [1.33, 12.61, 18.44], [0.86, 15.23, 18.44], [3.05, 14.05, 19.38], [3.52, 11.43, 19.38], [-0.0, 15.16, 20.11], [2.19, 12.55, 20.11], [1.33, 11.05, 20.84], [0.86, 13.66, 20.84], [3.05, 12.48, 21.77], [3.52, 15.1, 21.77], [-0.0, 13.6, 22.5], [2.19, 10.98, 22.5], [1.35, 14.72, 23.25], [0.84, 12.11, 23.25], [3.05, 10.92, 24.18], [3.52, 13.54, 24.18], [4.34, 12.04, 24.92], [2.23, 14.66, 24.92], [1.31, 13.17, 25.6], [0.88, 10.55, 25.61], [3.01, 14.57, 26.66], [3.55, 11.96, 26.66], [0.26, 10.56, 27.31], [1.93, 13.17, 27.31], [1.39, 11.72, 28.17], [0.79, 14.32, 28.16], [3.33, 1.23, 56.76], [1.14, 2.58, 54.82], [3.32, 3.92, 52.88], [1.14, 2.56, 49.53], [3.33, 1.22, 47.58], [3.33, 3.81, 45.64], [3.32, 1.21, 42.29], [1.13, 2.54, 40.34], [3.32, 3.88, 38.4], [1.12, 2.52, 35.08], [3.31, 1.17, 33.14], [3.27, 3.73, 31.15], [1.14, 13.0, 56.76], [3.33, 14.35, 54.82], [1.13, 15.69, 52.88], [3.33, 14.34, 49.53], [1.14, 13.0, 47.58], [1.14, 15.58, 45.64], [1.13, 12.98, 42.29], [3.32, 14.32, 40.34], [1.13, 15.66, 38.4], [3.34, 14.26, 35.04], [1.14, 12.93, 33.06], [1.12, 15.54, 31.24], [3.33, 9.08, 56.76], [1.14, 10.43, 54.82], [3.32, 11.77, 52.88], [1.14, 10.41, 49.53], [3.33, 9.07, 47.58], [3.33, 11.66, 45.64], [3.32, 9.06, 42.29], [1.13, 10.39, 40.34], [3.32, 11.73, 38.4], [1.13, 10.38, 35.07], [3.32, 9.02, 33.14], [3.35, 11.57, 31.14], [1.14, 5.15, 56.76], [3.33, 6.5, 54.82], [1.13, 7.85, 52.88], [3.33, 6.49, 49.53], [1.14, 5.15, 47.58], [1.14, 7.73, 45.64], [1.13, 5.13, 42.29], [3.32, 6.47, 40.34], [1.13, 7.81, 38.4], [3.28, 6.41, 35.04], [1.1, 5.08, 33.06], [1.13, 7.69, 31.24]], "relaxed_positions_A": [[2.94, 0.72, 7.24], [3.63, 3.34, 7.24], [4.07, 1.87, 8.09], [2.5, 4.49, 8.1], [1.39, 3.19, 8.77], [0.8, 0.57, 8.77], [3.08, 4.58, 9.82], [3.49, 1.97, 9.81], [0.04, 0.49, 10.5], [2.15, 3.1, 10.5], [1.32, 1.61, 11.25], [0.87, 4.23, 11.25], [3.04, 3.03, 12.17], [3.53, 0.42, 12.17], [0.0, 4.16, 12.92], [2.19, 1.54, 12.92], [1.33, 0.04, 13.65], [0.86, 2.66, 13.65], [3.05, 1.48, 14.59], [3.52, 4.1, 14.59], [0.0, 2.6, 15.31], [2.19, 5.21, 15.31], [1.33, 3.71, 16.04], [0.86, 1.1, 16.04], [3.05, 5.15, 16.98], [3.52, 2.53, 16.98], [0.0, 1.03, 17.71], [2.19, 3.65, 17.71], [1.33, 2.15, 18.44], [0.86, 4.76, 18.44], [3.05, 3.58, 19.38], [3.52, 0.96, 19.38], [0.0, 4.7, 20.11], [2.19, 2.08, 20.11], [1.33, 0.58, 20.84], [0.86, 3.2, 20.84], [3.05, 2.02, 21.77], [3.52, 4.63, 21.77], [0.0, 3.13, 22.5], [2.19, 0.52, 22.5], [1.34, 4.25, 23.23], [0.85, 1.63, 23.23], [3.04, 0.45, 24.17], [3.53, 3.07, 24.17], [4.33, 1.57, 24.91], [2.24, 4.19, 24.91], [1.33, 2.68, 25.59], [0.87, 0.07, 25.59], [3.06, 4.12, 26.57], [3.52, 1.5, 26.57], [0.16, -0.05, 27.22], [2.04, 2.57, 27.23], [1.3, 1.15, 27.97], [0.89, 3.76, 27.96], [2.94, 5.96, 7.24], [3.63, 8.58, 7.24], [4.07, 7.11, 8.09], [2.5, 9.72, 8.1], [1.39, 8.42, 8.77], [0.8, 5.8, 8.77], [3.08, 9.82, 9.82], [3.49, 7.2, 9.81], [0.04, 5.72, 10.5], [2.15, 8.34, 10.5], [1.32, 6.85, 11.25], [0.87, 9.46, 11.25], [3.04, 8.27, 12.17], [3.53, 5.65, 12.17], [0.0, 9.39, 12.92], [2.19, 6.78, 12.92], [1.33, 5.28, 13.65], [0.86, 7.89, 13.65], [3.05, 6.71, 14.59], [3.52, 9.33, 14.59], [0.0, 7.83, 15.31], [2.19, 10.45, 15.31], [1.33, 8.95, 16.04], [0.86, 6.33, 16.04], [3.05, 10.38, 16.98], [3.52, 7.76, 16.98], [0.0, 6.26, 17.71], [2.19, 8.88, 17.71], [1.33, 7.38, 18.44], [0.86, 10.0, 18.44], [3.05, 8.81, 19.38], [3.52, 6.2, 19.38], [0.0, 9.93, 20.11], [2.19, 7.31, 20.11], [1.33, 5.81, 20.84], [0.86, 8.43, 20.84], [3.05, 7.25, 21.77], [3.52, 9.86, 21.77], [0.0, 8.36, 22.5], [2.19, 5.75, 22.5], [1.34, 9.48, 23.23], [0.85, 6.87, 23.23], [3.04, 5.69, 24.17], [3.53, 8.3, 24.17], [4.33, 6.8, 24.91], [2.24, 9.42, 24.91], [1.32, 7.92, 25.59], [0.86, 5.3, 25.59], [3.05, 9.35, 26.57], [3.52, 6.73, 26.57], [0.16, 5.18, 27.22], [2.03, 7.8, 27.22], [1.3, 6.37, 27.96], [0.89, 9.0, 27.97], [2.94, 11.19, 7.24], [3.63, 13.81, 7.24], [4.07, 12.34, 8.09], [2.5, 14.96, 8.1], [1.39, 13.65, 8.77], [0.8, 11.04, 8.77], [3.08, 15.05, 9.82], [3.49, 12.43, 9.81], [0.04, 10.95, 10.5], [2.15, 13.57, 10.5], [1.32, 12.08, 11.25], [0.87, 14.7, 11.25], [3.04, 13.5, 12.17], [3.53, 10.89, 12.17], [0.0, 14.63, 12.92], [2.19, 12.01, 12.92], [1.33, 10.51, 13.65], [0.86, 13.13, 13.65], [3.05, 11.95, 14.59], [3.52, 14.56, 14.59], [0.0, 13.06, 15.31], [2.19, 15.68, 15.31], [1.33, 14.18, 16.04], [0.86, 11.56, 16.04], [3.05, 15.61, 16.98], [3.52, 13.0, 16.98], [0.0, 11.5, 17.71], [2.19, 14.11, 17.71], [1.33, 12.61, 18.44], [0.86, 15.23, 18.44], [3.05, 14.05, 19.38], [3.52, 11.43, 19.38], [0.0, 15.16, 20.11], [2.19, 12.55, 20.11], [1.33, 11.05, 20.84], [0.86, 13.66, 20.84], [3.05, 12.48, 21.77], [3.52, 15.1, 21.77], [0.0, 13.6, 22.5], [2.19, 10.98, 22.5], [1.34, 14.72, 23.23], [0.85, 12.1, 23.23], [3.04, 10.92, 24.17], [3.53, 13.53, 24.17], [4.33, 12.04, 24.91], [2.24, 14.65, 24.91], [1.33, 13.15, 25.59], [0.86, 10.53, 25.59], [3.05, 14.58, 26.57], [3.52, 11.97, 26.57], [0.15, 10.42, 27.23], [2.03, 13.03, 27.22], [1.3, 11.61, 27.96], [0.89, 14.22, 27.96], [3.33, 1.22, 56.57], [1.13, 2.57, 54.62], [3.32, 3.92, 52.69], [1.13, 2.56, 49.33], [3.33, 1.22, 47.39], [3.33, 3.8, 45.45], [3.32, 1.2, 42.09], [1.13, 2.54, 40.15], [3.32, 3.88, 38.2], [1.13, 2.52, 34.85], [3.32, 1.16, 32.93], [3.27, 3.7, 30.83], [1.14, 13.0, 56.57], [3.32, 14.35, 54.62], [1.13, 15.69, 52.69], [3.32, 14.33, 49.33], [1.14, 13.0, 47.39], [1.14, 15.58, 45.45], [1.13, 12.98, 42.09], [3.32, 14.32, 40.15], [1.13, 15.65, 38.2], [3.34, 14.23, 34.76], [1.14, 12.89, 32.8], [1.14, 15.52, 31.02], [3.33, 9.07, 56.57], [1.13, 10.42, 54.62], [3.32, 11.77, 52.69], [1.13, 10.41, 49.33], [3.33, 9.07, 47.39], [3.33, 11.65, 45.45], [3.32, 9.05, 42.09], [1.13, 10.39, 40.15], [3.32, 11.73, 38.2], [1.13, 10.37, 34.85], [3.31, 9.01, 32.93], [3.35, 11.55, 30.82], [1.14, 5.15, 56.57], [3.32, 6.5, 54.62], [1.13, 7.84, 52.69], [3.32, 6.48, 49.33], [1.14, 5.15, 47.39], [1.14, 7.73, 45.45], [1.13, 5.13, 42.09], [3.32, 6.47, 40.15], [1.13, 7.8, 38.2], [3.28, 6.39, 34.77], [1.1, 5.04, 32.8], [1.12, 7.67, 31.02]], "largest_force_eV_per_A": 0.039}, "notes_on_the_results": {"warnings": ["The comparison with measurements had no search of the whole zone, and took every spin–orbit shift from r²SCAN, so it doesn't test how the edges of PbI₂ are found here."]}, "run_times": ["structure search with the learned potential PET-MAD and D3 (210 atoms): 470 s on 16 vCPUs (Intel Xeon).", "r²SCAN+rVV10 potentials and edges of a bulk crystal in our DFT code, 2 runs (6 atoms): 5 to 7 s each on 16 vCPUs (AMD EPYC).", "HSE06 band edges of a bulk crystal in our DFT code, 2 runs (6 atoms): 12 to 16 s each on 16 vCPUs (AMD EPYC).", "r²SCAN+rVV10 relaxation of a slab in our DFT code (210 atoms): 2,163 s on 60 vCPUs (Intel Xeon).", "r²SCAN+rVV10 single point of a slab in our DFT code (210 atoms): 462 s on 60 vCPUs (Intel Xeon).", "r²SCAN+rVV10 relaxation of a slab in our DFT code, 2 runs (48 to 162 atoms): 31 to 1,291 s each on 16 vCPUs (AMD EPYC).", "r²SCAN+rVV10 single point of a slab in our DFT code, 2 runs (48 to 162 atoms): 48 to 547 s each on 16 vCPUs (AMD EPYC, Intel Xeon).", "HSE06 band edges of MnO₂, at listed points and over the zone, in our DFT code (6 atoms): 13 s on 16 vCPUs (AMD EPYC).", "HSE06 band edges of PbI₂, at listed points and over the zone, in our DFT code (6 atoms): 19 s on 16 vCPUs (Intel Xeon).", "HSE06 band edges of PbI₂ over the zone, without and with spin–orbit coupling, each started from r²SCAN, in our DFT code (6 atoms): 486 s on 16 vCPUs (Intel Xeon)."]}